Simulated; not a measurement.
{"material": "R3m GeTe(11-20) on P6₃mc BeO(11-20)", "family": "junctions of semiconductors and insulators", "design": {"substrate": "BeO", "film": "GeTe", "fit": 1}, "method": "One abrupt interface between two stoichiometric slabs in vacuum, at 0 K, with the film strained to the substrate. Indices are on the axes of each space group's standard setting. Each crystal was relaxed beforehand in r²SCAN+rVV10 in VASP. The learned potential PET-MAD ranked its faces and endings, and with D3 chose the arrangement, and but for magnetic metals and some other magnets set the film's thinning and inner displacements and each slab's far face, which DFT holds as they are. r²SCAN+rVV10 in our DFT code (PAW, 480 eV, dipole correction) relaxed up to 6 Å on each side of the interface, and the same atoms of each slab alone, for up to three pairs of endings. The values are those of the pair with the highest work of separation less the cost of its two cuts, which is the potential's less what the bare slabs gain in DFT. Band edges are those of the unstrained bulk crystals in HSE06, plus any spin–orbit shift, lined up by the atoms' potentials in each slab's middle, and followed to the interface along any field there. The spin–orbit shifts of GeTe are HSE06's own, on that build. They're how far the whole zone's edges move, against the mean potential, when the coupling is turned on.", "check_against_measurements": {"summary": "The valence offsets were compared with published measurements on 103 pairs, whatever face was measured, and the conduction offsets on 40, many of them derived from measured gaps. They were 0.91 and 0.93 eV off (root mean square). Half of the valence offsets were within 0.38 eV, but 19 missed by over 1 eV, and the worst by 3.9 eV. Sorted afterwards, those with a face that is said to be made neutral by a partly filled plane, or with a warning of a field, did no better than predicting no change, and those with a gap of over 6 eV were about 1.2 eV off. The work and the dipole are unchecked. About a fifth of the library was added after this comparison: most of its magnets, ordered alloys and semimetals, every crystal of over 24 atoms, and those with Pr, Nd or a noble gas.", "properties": {"valence offset": {"bar": "missed, with a mean error in a change of 0.92 eV, against a bar of 0.35 and 1.76 for predicting no change", "least_change_taken_as_resolved": "0.95 eV"}, "conduction offset": {"bar": "missed, with a mean error in a change of 0.70 eV, against a bar of 0.35 and 1.42 for predicting no change", "least_change_taken_as_resolved": "0.95 eV"}}}, "known_limit": "Our DFT code often warns that a k-mesh, which is shifted off Γ, lacks the crystal's symmetry. For 107 bulk crystals with that warning, the HSE06 gaps were within 0.1 eV of VASP's. Its effect on the slabs is untested.", "warnings": ["Nothing tests how far the two crystals would react in time, or whether this interface could be grown. Other faces, endings or oxygen contents can give very different values."], "caution": "Some of these results are doubtful; see the notes after them.", "substrate": {"formula": "BeO", "space_group": "P6_3mc", "lattice_lengths_A": [2.689, 2.689, 4.366], "face": "(11-20)", "cells_in_the_ending": 1, "outer_planes_before_relaxing": "Be₂O₂, Be₂O₂ at 1.3 Å, Be₂O₂ at 2.7 Å", "on_the_relaxed_bare_face": "each element's outermost atom lies at a depth of 0.0 Å for O and 0.2 Å for Be", "hse06_gap_eV": 9.59, "r2scan_rvv10_gap_without_spin_orbit_coupling_eV": 8.51, "spin_orbit_coupling_included": false, "bare_ionisation_energy_eV": 8.56, "bare_electron_affinity_eV": -1.03}, "film": {"formula": "GeTe", "space_group": "R3m", "lattice_lengths_A": [4.177, 4.177, 10.751], "face": "(11-20)", "cells_in_the_ending": 1, "outer_planes_before_relaxing": "GeTe, GeTe at 2.1 Å", "on_the_relaxed_bare_face": "each element's outermost atom lies at a depth of 0.0 Å for Te and 0.2 Å for Ge", "note": "The lattice lengths are the unstrained crystal's, and the bare levels the strained film's.", "hse06_gap_eV": 0.6, "r2scan_rvv10_gap_without_spin_orbit_coupling_eV": 0.55, "spin_orbit_coupling_included": true, "bare_ionisation_energy_eV": 4.69, "bare_electron_affinity_eV": 4.09}, "fit": "3 cells of GeTe(11-20) on 4 of BeO(11-20), with [1-10-1] along [0001], in 81.3 Å² and 258 atoms; the film is strained by +4.9% and −0.4% in the plane and −0.7% along its normal", "values": {"valence_offset_eV": 3.84, "conduction_offset_eV": -5.15, "work_of_separation_J_per_m2": 0.26, "shortest_distance_across_A": 3.19, "interface_dipole_eV": -0.03, "alignment": "straddling (type I), with the lower conduction edge in GeTe and the higher valence edge in GeTe"}, "standard_errors": {}, "definitions": {"valence_offset_eV": "The film's valence edge less the substrate's.", "conduction_offset_eV": "The film's conduction edge less the substrate's.", "work_of_separation_J_per_m2": "The energy to part the interface into two relaxed slabs, with the film still strained.", "shortest_distance_across_A": "The shortest distance between an atom of the substrate and one of the film.", "interface_dipole_eV": "How far joining raises the film's levels against the substrate's, from where a common vacuum level puts them."}, "search": ["the learned potential PET-MAD, with D3's dispersion, relaxed 32 placings, and has a work of separation of 0.32 J/m² for this one", "BeO ends, before relaxing and in one cell of its face, in Be₂O₂, Be₂O₂ at 1.3 Å, Be₂O₂ at 2.7 Å", "GeTe ends, before relaxing and in one cell of its face, in GeTe, GeTe at 2.1 Å"], "other_endings": [], "bonding": "shortest distance across 3.19 Å (Ge–O, the film's atom first); contacts within 1.17 times their covalent radii and 0.7 Å of both atoms' shortest: none", "structure": {"cell_A": [[4.366, 0.0, 0.0], [0.0, 18.628, 0.0], [0.0, 0.0, 51.84]], "symbols": "Be Be O O Be Be O O Be Be O O Be Be O O Be Be O O Be Be O O Be Be O O Be Be O O Be Be O O Be Be O O Be Be O O Be Be O O Be Be O O Be Be O O Be Be O O Be Be O O Be Be O O Be Be O O Be Be O O Be Be O O Be Be O O Be Be O O Be Be O O Be Be O O Be Be O O Be Be O O Be Be O O Be Be O O Be Be O O Be Be O O Be Be O O Be Be O O Be Be O O Be Be O O Be Be O O Be Be O O Be Be O O Be Be O O Be Be O O Be Be O O Be Be O O Be Be O O Be Be O O Be Be O O Be Be O O Be Be O O Be Be O O Be Be O O Ge Te Ge Te Ge Te Ge Te Ge Te Ge Te Ge Te Ge Te Ge Te Ge Te Ge Te Ge Te Ge Te Ge Te Ge Te Ge Te Ge Te Ge Te Ge Te Ge Te Ge Te Ge Te Ge Te Ge Te Ge Te Ge Te Ge Te Ge Te Ge Te Ge Te Ge Te Ge Te Ge Te", "substrate_atoms": 192, "positions_from_the_learned_potential_A": [[4.26, 0.61, 6.88], [2.07, 4.05, 6.88], [2.76, 0.76, 6.69], [0.57, 3.9, 6.69], [0.0, 3.09, 7.96], [2.19, 1.57, 7.96], [2.72, 3.11, 7.99], [0.54, 1.55, 7.99], [4.36, 0.77, 9.36], [2.18, 3.89, 9.36], [2.72, 0.78, 9.35], [0.53, 3.88, 9.35], [4.37, 3.1, 10.68], [2.18, 1.55, 10.68], [2.72, 3.1, 10.68], [0.53, 1.55, 10.68], [4.37, 0.78, 12.03], [2.18, 3.88, 12.03], [2.72, 0.78, 12.03], [0.53, 3.88, 12.03], [4.37, 3.1, 13.37], [2.18, 1.55, 13.37], [2.72, 3.1, 13.37], [0.53, 1.55, 13.37], [4.37, 0.78, 14.72], [2.18, 3.88, 14.72], [2.72, 0.78, 14.72], [0.53, 3.88, 14.72], [4.37, 3.1, 16.06], [2.18, 1.55, 16.06], [2.72, 3.1, 16.06], [0.53, 1.55, 16.06], [4.36, 0.77, 17.4], [2.18, 3.88, 17.39], [2.72, 0.77, 17.4], [0.54, 3.88, 17.4], [4.36, 3.1, 18.71], [2.18, 1.55, 18.72], [2.72, 3.1, 18.74], [0.53, 1.55, 18.74], [4.36, 0.76, 20.12], [2.19, 3.9, 20.11], [2.71, 0.78, 20.11], [0.54, 3.88, 20.09], [4.25, 2.93, 21.17], [2.06, 1.73, 21.2], [2.75, 3.09, 21.38], [0.56, 1.58, 21.39], [4.26, 5.27, 6.88], [2.07, 8.71, 6.88], [2.76, 5.41, 6.69], [0.57, 8.56, 6.69], [0.0, 7.75, 7.96], [2.19, 6.23, 7.96], [2.72, 7.77, 7.99], [0.54, 6.21, 7.99], [4.36, 5.43, 9.36], [2.18, 8.54, 9.36], [2.72, 5.44, 9.35], [0.53, 8.53, 9.35], [4.37, 7.76, 10.68], [2.18, 6.21, 10.68], [2.72, 7.76, 10.68], [0.53, 6.21, 10.68], [4.37, 5.43, 12.03], [2.18, 8.54, 12.03], [2.72, 5.43, 12.03], [0.53, 8.54, 12.03], [4.37, 7.76, 13.37], [2.18, 6.21, 13.37], [2.72, 7.76, 13.37], [0.53, 6.21, 13.37], [4.37, 5.43, 14.72], [2.18, 8.54, 14.72], [2.72, 5.43, 14.72], [0.53, 8.54, 14.72], [4.37, 7.76, 16.06], [2.18, 6.21, 16.06], [2.72, 7.76, 16.06], [0.53, 6.21, 16.06], [4.37, 5.43, 17.4], [2.18, 8.54, 17.39], [2.72, 5.43, 17.4], [0.54, 8.54, 17.4], [0.0, 7.76, 18.71], [2.18, 6.21, 18.71], [2.72, 7.76, 18.73], [0.54, 6.21, 18.74], [0.01, 5.41, 20.12], [2.2, 8.55, 20.11], [2.73, 5.43, 20.09], [0.55, 8.53, 20.1], [4.27, 7.58, 21.19], [2.08, 6.37, 21.18], [2.77, 7.73, 21.36], [0.58, 6.22, 21.4], [4.26, 9.92, 6.88], [2.07, 13.37, 6.88], [2.76, 10.07, 6.69], [0.57, 13.22, 6.69], [0.0, 12.4, 7.96], [2.19, 10.88, 7.96], [2.72, 12.42, 7.99], [0.54, 10.87, 7.99], [4.36, 10.09, 9.36], [2.18, 13.2, 9.36], [2.72, 10.09, 9.35], [0.53, 13.19, 9.35], [4.37, 12.42, 10.68], [2.18, 10.87, 10.68], [2.72, 12.42, 10.68], [0.53, 10.87, 10.68], [4.37, 10.09, 12.03], [2.18, 13.19, 12.03], [2.72, 10.09, 12.03], [0.53, 13.19, 12.03], [4.37, 12.42, 13.37], [2.18, 10.87, 13.37], [2.72, 12.42, 13.37], [0.53, 10.87, 13.37], [4.37, 10.09, 14.72], [2.18, 13.19, 14.72], [2.72, 10.09, 14.72], [0.53, 13.19, 14.72], [4.37, 12.42, 16.06], [2.18, 10.87, 16.06], [2.72, 12.42, 16.06], [0.53, 10.87, 16.06], [0.0, 10.09, 17.4], [2.18, 13.2, 17.4], [2.72, 10.09, 17.4], [0.54, 13.2, 17.4], [4.36, 12.41, 18.72], [2.18, 10.87, 18.72], [2.72, 12.42, 18.75], [0.54, 10.86, 18.75], [0.01, 10.07, 20.13], [2.19, 13.21, 20.13], [2.73, 10.09, 20.1], [0.54, 13.19, 20.11], [4.26, 12.24, 21.2], [2.08, 11.03, 21.19], [2.76, 12.38, 21.4], [0.58, 10.88, 21.41], [4.26, 14.58, 6.88], [2.07, 18.02, 6.88], [2.76, 14.73, 6.69], [0.57, 17.87, 6.69], [0.0, 17.06, 7.96], [2.19, 15.54, 7.96], [2.72, 17.08, 7.99], [0.54, 15.52, 7.99], [4.36, 14.74, 9.36], [2.18, 17.86, 9.36], [2.72, 14.75, 9.35], [0.53, 17.85, 9.35], [4.37, 17.08, 10.68], [2.18, 15.52, 10.68], [2.72, 17.08, 10.68], [0.53, 15.52, 10.68], [4.37, 14.75, 12.03], [2.18, 17.85, 12.03], [2.72, 14.75, 12.03], [0.53, 17.85, 12.03], [4.37, 17.08, 13.37], [2.18, 15.52, 13.37], [2.72, 17.08, 13.37], [0.53, 15.52, 13.37], [4.37, 14.75, 14.72], [2.18, 17.85, 14.72], [2.72, 14.75, 14.72], [0.53, 17.85, 14.72], [4.37, 17.08, 16.06], [2.18, 15.52, 16.06], [2.72, 17.08, 16.06], [0.53, 15.52, 16.06], [4.36, 14.75, 17.4], [2.18, 17.85, 17.4], [2.72, 14.75, 17.41], [0.53, 17.85, 17.41], [4.36, 17.07, 18.72], [2.17, 15.52, 18.73], [2.71, 17.08, 18.76], [0.53, 15.52, 18.75], [4.36, 14.73, 20.13], [2.17, 17.87, 20.13], [2.72, 14.75, 20.11], [0.53, 17.85, 20.11], [4.24, 16.9, 21.19], [2.07, 15.68, 21.23], [2.74, 17.05, 21.43], [0.56, 15.55, 21.4], [2.1, 4.87, 44.93], [2.11, 8.37, 45.15], [0.04, 8.15, 43.29], [4.24, 5.22, 43.13], [2.34, 4.86, 40.84], [2.14, 8.34, 40.93], [0.27, 8.12, 38.87], [4.32, 5.17, 38.87], [2.45, 5.02, 36.79], [2.14, 8.28, 36.79], [0.27, 8.12, 34.72], [4.32, 5.17, 34.72], [2.45, 5.02, 32.64], [2.14, 8.28, 32.65], [0.27, 8.12, 30.57], [4.32, 5.17, 30.57], [2.35, 4.86, 28.58], [2.12, 8.33, 28.53], [0.02, 8.13, 26.2], [4.26, 5.21, 26.27], [2.13, 4.79, 24.46], [2.03, 8.35, 24.36], [2.1, 17.29, 44.93], [2.11, 2.16, 45.15], [0.04, 1.94, 43.29], [4.24, 17.64, 43.13], [2.34, 17.28, 40.84], [2.14, 2.13, 40.93], [0.27, 1.91, 38.87], [4.32, 17.59, 38.87], [2.45, 17.44, 36.79], [2.14, 2.07, 36.79], [0.27, 1.91, 34.72], [4.32, 17.59, 34.72], [2.45, 17.44, 32.64], [2.14, 2.07, 32.65], [0.27, 1.91, 30.57], [4.32, 17.59, 30.57], [2.37, 17.28, 28.55], [2.16, 2.12, 28.56], [0.05, 1.85, 26.23], [4.25, 17.59, 26.26], [2.14, 17.23, 24.38], [2.14, 2.1, 24.43], [2.1, 11.08, 44.93], [2.11, 14.58, 45.15], [0.04, 14.36, 43.29], [4.24, 11.43, 43.13], [2.34, 11.07, 40.84], [2.14, 14.55, 40.93], [0.27, 14.33, 38.87], [4.32, 11.38, 38.87], [2.45, 11.23, 36.79], [2.14, 14.49, 36.79], [0.27, 14.33, 34.72], [4.32, 11.38, 34.72], [2.45, 11.23, 32.64], [2.14, 14.49, 32.65], [0.27, 14.33, 30.57], [4.32, 11.38, 30.57], [2.33, 11.07, 28.58], [2.16, 14.54, 28.52], [0.03, 14.33, 26.11], [4.2, 11.42, 26.29], [2.04, 11.04, 24.48], [2.16, 14.53, 24.27]], "relaxed_positions_A": [[4.26, 0.61, 6.88], [2.07, 4.05, 6.88], [2.76, 0.76, 6.69], [0.57, 3.9, 6.69], [0.0, 3.09, 7.96], [2.19, 1.57, 7.96], [2.72, 3.11, 7.99], [0.54, 1.55, 7.99], [4.36, 0.77, 9.36], [2.18, 3.89, 9.36], [2.72, 0.78, 9.35], [0.53, 3.88, 9.35], [4.37, 3.1, 10.68], [2.18, 1.55, 10.68], [2.72, 3.1, 10.68], [0.53, 1.55, 10.68], [4.37, 0.78, 12.03], [2.18, 3.88, 12.03], [2.72, 0.78, 12.03], [0.53, 3.88, 12.03], [4.37, 3.1, 13.37], [2.18, 1.55, 13.37], [2.72, 3.1, 13.37], [0.53, 1.55, 13.37], [4.37, 0.78, 14.72], [2.18, 3.88, 14.72], [2.72, 0.78, 14.72], [0.53, 3.88, 14.72], [4.37, 3.1, 16.06], [2.18, 1.55, 16.06], [2.72, 3.1, 16.06], [0.53, 1.55, 16.06], [4.36, 0.78, 17.41], [2.18, 3.88, 17.41], [2.72, 0.77, 17.41], [0.53, 3.88, 17.4], [4.36, 3.1, 18.73], [2.18, 1.55, 18.74], [2.71, 3.11, 18.74], [0.53, 1.55, 18.74], [4.36, 0.77, 20.14], [2.19, 3.9, 20.13], [2.71, 0.78, 20.12], [0.54, 3.88, 20.1], [4.26, 2.95, 21.22], [2.07, 1.72, 21.26], [2.75, 3.1, 21.38], [0.56, 1.58, 21.39], [4.26, 5.27, 6.88], [2.07, 8.71, 6.88], [2.76, 5.41, 6.69], [0.57, 8.56, 6.69], [0.0, 7.75, 7.96], [2.19, 6.23, 7.96], [2.72, 7.77, 7.99], [0.54, 6.21, 7.99], [4.36, 5.43, 9.36], [2.18, 8.54, 9.36], [2.72, 5.44, 9.35], [0.53, 8.53, 9.35], [4.37, 7.76, 10.68], [2.18, 6.21, 10.68], [2.72, 7.76, 10.68], [0.53, 6.21, 10.68], [4.37, 5.43, 12.03], [2.18, 8.54, 12.03], [2.72, 5.43, 12.03], [0.53, 8.54, 12.03], [4.37, 7.76, 13.37], [2.18, 6.21, 13.37], [2.72, 7.76, 13.37], [0.53, 6.21, 13.37], [4.37, 5.43, 14.72], [2.18, 8.54, 14.72], [2.72, 5.43, 14.72], [0.53, 8.54, 14.72], [4.37, 7.76, 16.06], [2.18, 6.21, 16.06], [2.72, 7.76, 16.06], [0.53, 6.21, 16.06], [4.37, 5.43, 17.41], [2.18, 8.54, 17.41], [2.72, 5.43, 17.4], [0.54, 8.54, 17.4], [0.0, 7.76, 18.73], [2.19, 6.21, 18.73], [2.72, 7.77, 18.74], [0.54, 6.21, 18.75], [0.01, 5.42, 20.14], [2.2, 8.54, 20.14], [2.72, 5.43, 20.1], [0.55, 8.53, 20.11], [4.28, 7.59, 21.24], [2.08, 6.36, 21.23], [2.77, 7.72, 21.37], [0.58, 6.22, 21.41], [4.26, 9.92, 6.88], [2.07, 13.37, 6.88], [2.76, 10.07, 6.69], [0.57, 13.22, 6.69], [0.0, 12.4, 7.96], [2.19, 10.88, 7.96], [2.72, 12.42, 7.99], [0.54, 10.87, 7.99], [4.36, 10.09, 9.36], [2.18, 13.2, 9.36], [2.72, 10.09, 9.35], [0.53, 13.19, 9.35], [4.37, 12.42, 10.68], [2.18, 10.87, 10.68], [2.72, 12.42, 10.68], [0.53, 10.87, 10.68], [4.37, 10.09, 12.03], [2.18, 13.19, 12.03], [2.72, 10.09, 12.03], [0.53, 13.19, 12.03], [4.37, 12.42, 13.37], [2.18, 10.87, 13.37], [2.72, 12.42, 13.37], [0.53, 10.87, 13.37], [4.37, 10.09, 14.72], [2.18, 13.19, 14.72], [2.72, 10.09, 14.72], [0.53, 13.19, 14.72], [4.37, 12.42, 16.06], [2.18, 10.87, 16.06], [2.72, 12.42, 16.06], [0.53, 10.87, 16.06], [0.0, 10.09, 17.41], [2.18, 13.2, 17.41], [2.72, 10.09, 17.41], [0.53, 13.19, 17.41], [4.37, 12.42, 18.74], [2.18, 10.87, 18.74], [2.72, 12.42, 18.75], [0.53, 10.86, 18.75], [0.01, 10.07, 20.15], [2.19, 13.21, 20.15], [2.72, 10.09, 20.11], [0.54, 13.19, 20.12], [4.26, 12.26, 21.24], [2.08, 11.02, 21.24], [2.76, 12.38, 21.4], [0.57, 10.89, 21.42], [4.26, 14.58, 6.88], [2.07, 18.02, 6.88], [2.76, 14.73, 6.69], [0.57, 17.87, 6.69], [0.0, 17.06, 7.96], [2.19, 15.54, 7.96], [2.72, 17.08, 7.99], [0.54, 15.52, 7.99], [4.36, 14.74, 9.36], [2.18, 17.86, 9.36], [2.72, 14.75, 9.35], [0.53, 17.85, 9.35], [4.37, 17.08, 10.68], [2.18, 15.52, 10.68], [2.72, 17.08, 10.68], [0.53, 15.52, 10.68], [4.37, 14.75, 12.03], [2.18, 17.85, 12.03], [2.72, 14.75, 12.03], [0.53, 17.85, 12.03], [4.37, 17.08, 13.37], [2.18, 15.52, 13.37], [2.72, 17.08, 13.37], [0.53, 15.52, 13.37], [4.37, 14.75, 14.72], [2.18, 17.85, 14.72], [2.72, 14.75, 14.72], [0.53, 17.85, 14.72], [4.37, 17.08, 16.06], [2.18, 15.52, 16.06], [2.72, 17.08, 16.06], [0.53, 15.52, 16.06], [4.36, 14.75, 17.41], [2.18, 17.85, 17.41], [2.72, 14.75, 17.41], [0.53, 17.85, 17.41], [4.36, 17.07, 18.74], [2.18, 15.52, 18.75], [2.71, 17.08, 18.76], [0.53, 15.52, 18.75], [4.36, 14.73, 20.15], [2.18, 17.87, 20.15], [2.71, 14.75, 20.12], [0.53, 17.85, 20.11], [4.25, 16.92, 21.22], [2.07, 15.67, 21.28], [2.74, 17.05, 21.42], [0.56, 15.56, 21.4], [2.13, 4.91, 44.95], [2.14, 8.41, 45.17], [0.07, 8.19, 43.31], [4.27, 5.26, 43.15], [2.36, 4.91, 40.86], [2.17, 8.39, 40.95], [0.3, 8.17, 38.89], [4.35, 5.22, 38.89], [2.48, 5.06, 36.81], [2.16, 8.32, 36.81], [0.3, 8.17, 34.74], [4.35, 5.22, 34.74], [2.48, 5.06, 32.66], [2.16, 8.32, 32.66], [0.3, 8.17, 30.59], [4.35, 5.22, 30.59], [2.36, 4.87, 28.62], [2.13, 8.37, 28.52], [0.03, 8.09, 26.29], [4.26, 5.17, 26.3], [2.12, 4.74, 24.51], [2.04, 8.35, 24.44], [2.13, 17.33, 44.95], [2.14, 2.2, 45.17], [0.07, 1.98, 43.31], [4.27, 17.68, 43.15], [2.36, 17.33, 40.86], [2.17, 2.18, 40.95], [0.3, 1.96, 38.89], [4.35, 17.63, 38.89], [2.48, 17.48, 36.81], [2.16, 2.11, 36.81], [0.3, 1.96, 34.74], [4.35, 17.63, 34.74], [2.48, 17.48, 32.66], [2.16, 2.11, 32.66], [0.3, 1.96, 30.59], [4.35, 17.63, 30.59], [2.36, 17.28, 28.63], [2.17, 2.15, 28.55], [0.06, 1.84, 26.33], [4.23, 17.57, 26.35], [2.1, 17.21, 24.54], [2.14, 2.06, 24.5], [2.13, 11.12, 44.95], [2.14, 14.62, 45.17], [0.07, 14.4, 43.31], [4.27, 11.47, 43.15], [2.36, 11.12, 40.86], [2.17, 14.6, 40.95], [0.3, 14.38, 38.89], [4.35, 11.43, 38.89], [2.48, 11.27, 36.81], [2.16, 14.53, 36.81], [0.3, 14.38, 34.74], [4.35, 11.43, 34.74], [2.48, 11.27, 32.66], [2.16, 14.53, 32.66], [0.3, 14.38, 30.59], [4.35, 11.43, 30.59], [2.34, 11.09, 28.64], [2.17, 14.57, 28.51], [0.05, 14.31, 26.21], [4.22, 11.4, 26.36], [2.06, 11.0, 24.58], [2.17, 14.54, 24.34]], "largest_force_eV_per_A": 0.059}, "notes_on_the_results": {"warnings": ["The comparison with measurements had no search of the whole zone, and took every spin–orbit shift from r²SCAN, so it doesn't test how the edges of GeTe are found here."]}, "run_times": ["structure search with the learned potential PET-MAD and D3 (258 atoms): 679 s on 16 vCPUs (AMD EPYC).", "r²SCAN+rVV10 potentials and edges of a bulk crystal in our DFT code, 2 runs (2 to 4 atoms): 3 to 11 s each on 16 vCPUs (AMD EPYC).", "HSE06 band edges of a bulk crystal in our DFT code, 2 runs (2 to 4 atoms): 4 to 11 s each on 16 vCPUs (AMD EPYC).", "r²SCAN+rVV10 relaxation of a slab in our DFT code, 3 runs (66 to 258 atoms): 107 to 968 s each on 16 vCPUs (AMD EPYC, Intel Xeon).", "r²SCAN+rVV10 single point of a slab in our DFT code, 3 runs (66 to 258 atoms): 88 to 464 s each on 16 vCPUs (AMD EPYC).", "HSE06 band edges of BeO, at listed points and over the zone, in our DFT code (4 atoms): 6 s on 16 vCPUs (AMD EPYC).", "HSE06 band edges of GeTe, at listed points and over the zone, in our DFT code (2 atoms): 11 s on 16 vCPUs (AMD EPYC).", "HSE06 band edges of GeTe over the zone, without and with spin–orbit coupling, each started from r²SCAN, in our DFT code (2 atoms): 110 s on 16 vCPUs (Intel Xeon)."]}